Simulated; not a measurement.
{"formula": "KHPo", "space_group": "Pm", "property": "orbital make-up of the electronic states", "method": {"name": "r²SCAN+rVV10, with Löwdin's projections of the states", "program": "our DFT code", "known_error": "In our tests on 61 crystals, our DFT code and VASP agreed within 0.05 eV on a centre and 1 point on a share nine times in ten, but another choice of orbitals often changes a share by 10 to 60% of itself, and typically moves a centre by 0.1 eV, or by 0.3 for an early metal's d and 0.7 for a metal's p."}, "notes": ["Our DFT code projects the states on free atoms' orbitals, made orthogonal by Löwdin's method, and our own script averages over energy, so counts and shares are approximate.", "A shell's centre is the mean energy of the middle 80% of its filled states, over all its element's atoms, and its marks are the means around their 10% and 90% points. Its count includes its share of the bonds, so a formally empty shell has one too.", "Energies are from the Fermi level, and states are counted down to −12 eV, or −17 for K 3p and Po 6p. A shell may have gaps between its marks, so its centre is a mean and needn't be a level. Weight in a distant band can pull a mark far out, and the centre too.", "Densities of states are of both spins, and are converged to about 5%, except beside narrow peaks and in dips. Those at the Fermi level are averaged over about 0.1 eV, so beside a steep edge they take in its tail.", "The empty d shell of K isn't projected on, though those of Ca, Sr and Ba are. So the other atoms' figures take in part of that weight, and can read up to about a fifth higher than they would beside one of those three.", "The rest of the states lies in shells that aren't named, such as most elements' outer s, or in no orbital, as between the atoms. Most metals' empty p shells aren't projected on, so their neighbours' counts and shares take in part of that weight.", "These states are calculated without spin–orbit coupling, which would split Po 6p.", "The remaining notes are on the crystal's structure and ground state.", "The crystal's structure is within 0.1 Å of space group Amm2.", "Nearly all the compounds of Po from which the hull is built are copies of like elements' compounds, so a missing competing phase is likelier than usual."], "structure": {"cell": {"a": 5.606, "b": 6.456, "c": 5.639, "beta": 117.64}, "sites": [["K", "1a", 0, 0, 0], ["K", "1b", 0.3222, 0.5, 0.6849], ["H", "1a", 0.2399, 0, 0.6411], ["H", "1a", 0.3667, 0, 0.7729], ["Po", "2c", 0.6606, 0.2501, 0.3434]], "relaxed_in": "r²SCAN+rVV10", "starting_structure": "a guess, made by putting other elements into another crystal's structure, with its cell estimated from like compounds, by learned potentials and a fit to DFT's volumes"}, "values": {"filled_shells": {"K 3p": {"electrons_per_atom": 6.0, "centre_eV": -14.16, "lower_mark_eV": -14.2, "upper_mark_eV": -14.1}, "H 1s": {"electrons_per_atom": 1.0, "centre_eV": -7.19, "lower_mark_eV": -7.2, "upper_mark_eV": -6.3}, "Po 6p": {"electrons_per_atom": 4.7, "centre_eV": -1.34, "lower_mark_eV": -3.0, "upper_mark_eV": -0.3}}, "states_at_the_fermi_level_per_eV_per_atom": 0.37, "mean_states_per_eV_per_atom_in_ranges_from_the_fermi_level": {"−1.5 to 0 eV": 0.58, "−0.3 to 0 eV": 0.62, "0 to 0.3 eV": 0.15, "0 to 1.5 eV": 0.077}, "shares_at_the_fermi_level_percent": {"Po 6p": 96, "the rest": 4}, "states_at_the_fermi_level_per_eV_per_atom_of_its_element": {"H 1s": 0.001, "Po 6p": 1.07}}, "ground_state": {"method": "r²SCAN+rVV10", "program": "our DFT code", "energy_above_hull_meV_per_atom": 21, "magnetic_order": "none"}, "notes_on_the_results": {"notes": ["Within 1.5 eV of the Fermi level the density of states, per eV and atom and averaged over about 0.1 eV, is highest (0.88) at the lower end of that range. Within 1.5 eV of the Fermi level it is lowest (0.056) at +1.45 eV.", "The remaining notes are on the crystal's structure and ground state.", "The crystal's relaxation began in space group P1 with 6 atoms in the primitive cell, and ended within 0.03 Å of the higher symmetry of space group Pm."]}, "run_times": {"this_property": ["Our DFT code, r²SCAN+rVV10 single point with density of states (6 atoms, 294 k-points, 1,690-point k-mesh for the density of states): 69 s on 16 vCPUs (Intel Xeon)."]}}